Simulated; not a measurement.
{"interface": "coincidence interface of Rh(111) with N-terminated wurtzite AlN(000-1)", "series": ["Clean interfaces of Rh(111) with liners and caps", "Clean interfaces of conductors with N-terminated wurtzite AlN(000-1)"], "method": "Plane-wave PAW r²SCAN in our DFT code, at 0 K, with a smooth cutoff centred on 510 eV. The cell is a superlattice of 156 atoms and 75 Å², with no vacuum. The wire, Rh, has its own lattice, and its partner is strained to fit. The atoms and the period were relaxed with 3×3 k-points in the plane and 0.25 eV of Gaussian smearing. The works are from single points with 5×5 k-points and 0.2 eV, extrapolated to no smearing, each with a search for lower electronic states, magnetic ones included. The superlattice's k-points are staggered along z on purpose, for which our DFT code can warn of an asymmetric mesh. A parted cell has 13 Å of vacuum and a dipole correction, and was shaken and relaxed, with the atoms at the superlattice's second interface held. No reconstruction of a bare face was searched for. r²SCAN+rVV10, PBEsol and RPBE are single points on those structures, scaled to their own volumes of Rh.", "search": "The learned potentials PET-MAD-XS and PET-MAD proposed forms of a slab, in two independent searches. They made 51 relaxations and 96 short anneals, over translations of one crystal and over the number of Rh atoms at the interface. DFT's low forms then had 12 anneals of 20 ps on another learned potential. The orientation and the partner's termination were chosen, and not searched. The interface was kept sharp, so mixing and reaction weren't tried. r²SCAN relaxed 13 of the forms. The lowest (on the finer mesh, where several were close), or a more symmetric one within 0.03 eV of it, was closed into the superlattice, whose second interface is as cut. That was relaxed again when shaken, and with the potential's likeliest vacancies and extra Rh atoms. Nothing there was over 0.05 eV lower.", "known_errors": "On the same structures of nine interfaces with small repeats and no magnetic metal, two of them with compound wires, VASP's r²SCAN (with rVV10 for one), on other k-points, gave works of separation within 0.05 J/m², and within 1.4%, of our DFT code's. In 12 interfaces with elemental wires that were drawn at random, and in five on SiO2, further anneals of twice the length, from another seed, found no form over 0.05 eV lower. No conductor's thickness was tested. A real liner is often amorphous, off its formula, oxidised or mixed with the wire, and a small cell has no widely spaced misfit dislocations.", "lab_check": "This sort missed its lab check, of works of adhesion. Differences between pairs were off by 1.35 J/m², or 143% of their measured size. Ours was the weakest of the one to three interfaces that we calculated for a pair. Those are at 0 K, and their bare faces can be far more reactive than real ones, while most measurements were made hot.", "doubts": ["Some of these results are doubtful; see the notes after them."], "works": {"about": "The work of adhesion parts the two materials, and leaves a perfect face of Rh. It's also the work of separation. The last work parts the wire itself, and leaves its 12 nearest atoms in the cell on the partner, in the nearest minimum.", "work_of_adhesion_J_m2": {"r²SCAN": 3.17, "r²SCAN+rVV10": 3.76, "PBEsol": 3.62, "RPBE": 2.46}, "work_of_parting_within_the_wire_J_m2": {"r²SCAN": 4.23, "r²SCAN+rVV10": 5.0, "PBEsol": 4.78, "RPBE": 3.4}, "with_a_thicker_partner": {"about": "The change in r²SCAN's work of adhesion, on the relaxations' mesh, when the partner's middle is repeated and both cells are relaxed again.", "changes": [{"partner_thickness_A": 20.3, "J_m2": 0.02, "percent": 0.8}]}, "weaker_cut_by_the_works_of_separation_and_of_parting": {"between the materials": ["r²SCAN", "r²SCAN+rVV10", "PBEsol", "RPBE"]}}, "r²SCAN": {"surface_cells_of_wire_and_partner": [4, 3], "angle_between_their_shortest_lattice_vectors_deg": 30.0, "wire_strain_percent": 0, "partner_principal_strains_percent": [-0.1, -0.1], "wire_thickness_A": 15.3, "partner_thickness_A": 10.3, "wire_atoms_in_a_full_layer": 12, "wire_atoms_added_at_the_interface": 0, "wires_outer_layers": [{"atoms": 12, "spacing_from_the_partners_first_layer_A": 2.05}], "pairs_across_the_interface": {"Rh-Al": {"shortest_A": 2.76, "within_3.16_A": {"pairs_per_nm2": 12.0, "mean_A": 2.76}}, "Rh-N": {"shortest_A": 2.16, "within_2.56_A": {"pairs_per_nm2": 12.0, "mean_A": 2.16}}}, "layers": {"the wire's first layer": {"Rh": {"atoms": 12, "bader_charge_e": 0.12, "range_of_heights_A": 0.1}}, "the partner's first layer": {"N": {"atoms": 9, "bader_charge_e": -2.11, "range_of_heights_A": 0.0}}, "the wire's middle": {"Rh": {"atoms": 12, "bader_charge_e": 0.0}}, "the partner's middle": {"Al": {"atoms": 18, "bader_charge_e": 2.5}, "N": {"atoms": 18, "bader_charge_e": -2.49}}}, "work_functions_of_the_bare_faces_eV": {"wire": 5.13}, "sum_of_the_sizes_of_the_atoms_moments_muB": {"joined": 0.0, "parted between the materials": 11.5, "parted within the wire": 0.0}, "with_more_or_fewer_of_the_wires_atoms": {"about": "These are on the relaxations' mesh, with atoms taken from or given to bulk Rh. The search's slabs have only about 8 Å of the wire, with a free face, and could slide and rebuild. The defects began in the wire's first two layers, and were relaxed with the period and the second interface held, so the two can differ.", "lowest_formation_energy_found_in_the_superlattice_eV": {"vacancy": 0.46, "extra atom": 4.87}, "lowest_slab_found_by_atoms_added_eV": {"-2": 1.18, "-1": 0.36, "0": 0.0, "+1": 4.01}}}, "structure": {"about": "The superlattice's repeat, relaxed in r²SCAN, in Å. The interface is at z = 12.81, with the wire below it, and x is the wire's [-101].", "cell": [[5.375, 0.0, 0.0], [-2.687, 4.655, 0.0], [0.0, 0.0, 25.619]], "atoms": ["Rh 2.252 2.309 0.845", "Rh -1.809 4.647 0.845", "Rh -0.440 2.341 0.845", "Rh 0.897 4.650 0.858", "Rh 0.897 1.547 3.028", "Rh 3.589 1.548 3.034", "Rh 2.239 3.870 3.034", "Rh -0.450 3.878 3.034", "Rh 3.584 3.099 5.229", "Rh -0.446 0.773 5.230", "Rh 0.897 3.097 5.230", "Rh 2.239 0.772 5.230", "Rh -1.786 4.651 7.421", "Rh -0.449 2.318 7.421", "Rh 2.237 2.327 7.421", "Rh 0.897 4.650 7.434", "Rh -0.459 3.903 9.613", "Rh 3.615 1.543 9.613", "Rh 2.221 3.850 9.613", "Rh 0.897 1.547 9.631", "Rh 3.584 3.099 11.710", "Rh 0.776 3.098 11.812", "Rh 2.300 0.876 11.812", "Rh -0.386 0.668 11.812", "N 0.021 3.097 13.833", "N -0.008 0.014 13.833", "N 2.677 1.531 13.833", "Al -0.897 4.644 14.373", "Al 4.476 1.553 14.373", "Al 1.799 3.100 14.373", "N -0.898 4.644 16.282", "N 4.476 1.553 16.282", "N 1.800 3.099 16.282", "Al 0.003 3.099 16.867", "Al 2.687 4.653 16.867", "Al 2.687 1.545 16.867", "N 0.001 3.099 18.770", "N 2.688 4.650 18.770", "N 2.688 1.547 18.770", "Al -0.894 4.652 19.358", "Al 4.481 1.546 19.358", "Al 1.791 3.099 19.358", "N 1.796 0.002 21.264", "N 4.483 1.541 21.264", "N 1.785 3.099 21.264", "Al -0.020 3.099 21.894", "Al 2.699 4.632 21.894", "Al 2.699 1.566 21.894", "Rh 3.584 3.099 24.238", "Rh 0.900 3.101 24.287", "Rh 2.241 0.767 24.287", "Rh 4.924 0.774 24.287"]}, "notes_on_the_results": {"doubts": ["For the cell that is parted in the wire our DFT code warned of unconfirmed_nonmagnetic_state (in r²SCAN)."]}, "run_times": ["search for the interface's forms with the learned potentials PET-MAD-XS and PET-MAD, 2 runs (120 atoms): 901 to 933 s each on 16 vCPUs (AMD EPYC).", "r²SCAN relaxation of a bulk crystal, in our DFT code, 2 runs (4 atoms): 9 to 11 s each on 8 vCPUs (AMD EPYC).", "r²SCAN relaxation, in our DFT code, 13 runs (117 to 121 atoms): 37 to 138 s each on 16 vCPUs (AMD EPYC).", "anneals by molecular dynamics, and relaxations with a learned potential, and not DFT, 3 runs (117 to 120 atoms): 383 to 386 s each on one shared H100.", "r²SCAN single point, in our DFT code, 6 runs (120 to 156 atoms): 8 to 203 s each on one H200.", "search for the second interface's translation with the learned potential PET-MAD (156 atoms): 31 s on 8 vCPUs (AMD EPYC).", "r²SCAN relaxation, in our DFT code, 11 runs (155 to 157 atoms): 11 to 65 s each on one H200.", "search for vacancies and extra atoms with the learned potential PET-MAD (156 atoms): 218 s on 16 vCPUs (AMD EPYC).", "r²SCAN+rVV10 relaxation of a bulk crystal, in our DFT code (4 atoms): 14 s on 8 vCPUs (AMD EPYC).", "r²SCAN+rVV10 single point, in our DFT code, 3 runs (156 atoms): 51 to 202 s each on one H200.", "PBEsol relaxation of a bulk crystal, in our DFT code (4 atoms): 13 s on 8 vCPUs (AMD EPYC).", "PBEsol single point, in our DFT code, 3 runs (156 atoms): 26 to 136 s each on one H200.", "RPBE relaxation of a bulk crystal, in our DFT code (4 atoms): 10 s on 8 vCPUs (AMD EPYC).", "RPBE single point, in our DFT code, 3 runs (156 atoms): 27 to 128 s each on one H200.", "r²SCAN relaxation, in our DFT code, 4 runs (156 to 228 atoms): 85 to 1,456 s each on 32 vCPUs (AMD EPYC, Intel Xeon)."]}